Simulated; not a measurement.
{"formula": "Sc5Mn2C7", "space_group": "Cmmm", "property": "orbital make-up of the electronic states", "method": {"name": "r²SCAN, with Löwdin's projections of the states", "program": "our DFT code", "known_error": "In our tests on 61 crystals, our DFT code and VASP agreed within 0.05 eV on a centre and 1 point on a share nine times in ten, but another choice of orbitals often changes a share by 10 to 60% of itself, and typically moves a centre by 0.1 eV, or by 0.3 for an early metal's d and 0.7 for a metal's p."}, "notes": ["Our DFT code projects the states on free atoms' orbitals, made orthogonal by Löwdin's method, and our own script averages over energy, so counts and shares are approximate.", "A shell's centre is the mean energy of the middle 80% of its filled states, over all its element's atoms, and its marks are the means around their 10% and 90% points. Its count includes its share of the bonds, so a formally empty shell has one too.", "Energies are from the Fermi level, and states are counted down to −12 eV, or −17 for Sc 3d and C 2p. A shell may have gaps between its marks, so its centre is a mean and needn't be a level. Weight in a distant band can pull a mark far out, and the centre too.", "Densities of states are of both spins, and are converged to about 5%, except beside narrow peaks and in dips. Those at the Fermi level are averaged over about 0.1 eV, so beside a steep edge they take in its tail.", "The rest of the states lies in shells that aren't named, such as most elements' outer s, or in no orbital, as between the atoms. Most metals' empty p shells aren't projected on, so their neighbours' counts and shares take in part of that weight.", "The d shell of Sc is wide enough to take in part of the neighbours' states, so its weight in the filled states and at the Fermi level can be too high.", "The remaining notes are on the crystal's structure and ground state.", "r²SCAN can give a metal moments that are too large, or that the real one lacks, and can choose the wrong order."], "structure": {"cell": {"a": 7.55, "b": 13.481, "c": 3.241}, "sites": [["Sc", "2a", 0, 0, 0], ["Sc", "8q", 0.213, 0.3688, 0.5], ["Mn", "4i", 0, 0.2116, 0], ["C", "2b", 0.5, 0, 0], ["C", "4e", 0.25, 0.25, 0], ["C", "4g", 0.3228, 0, 0], ["C", "4j", 0, 0.1225, 0.5]], "relaxed_in": "r²SCAN", "starting_structure": "a guess, made by putting other elements into another crystal's structure, and relaxing or resizing it with learned potentials"}, "values": {"filled_shells": {"Sc 3d": {"electrons_per_atom": 1.8, "centre_eV": -2.84, "lower_mark_eV": -8.5, "upper_mark_eV": -0.5}, "Mn 3d": {"electrons_per_atom": 5.6, "centre_eV": -2.73, "lower_mark_eV": -5.1, "upper_mark_eV": -0.7}, "C 2p": {"electrons_per_atom": 3.3, "centre_eV": -3.76, "lower_mark_eV": -7.8, "upper_mark_eV": -1.4}}, "states_at_the_fermi_level_per_eV_per_atom": 0.21, "mean_states_per_eV_per_atom_in_ranges_from_the_fermi_level": {"−1.5 to 0 eV": 0.39, "−0.3 to 0 eV": 0.25, "0 to 0.3 eV": 0.22, "0 to 1.5 eV": 0.34}, "shares_at_the_fermi_level_percent": {"Sc 3d": 41, "Mn 3d": 32, "C 2p": 21, "the rest": 7}, "states_at_the_fermi_level_per_eV_per_atom_of_its_element": {"Sc 3d": 0.24, "Mn 3d": 0.47, "C 2p": 0.088}}, "ground_state": {"method": "r²SCAN", "program": "our DFT code", "energy_above_hull_meV_per_atom": 19, "magnetic_order": "antiferromagnetic"}, "notes_on_the_results": {"notes": ["Within 1.5 eV of the Fermi level the density of states, per eV and atom and averaged over about 0.1 eV, is highest (0.58) at +1.10 eV. It stays above half of that from +0.78 to +1.43 eV. Within 1.5 eV of the Fermi level it is lowest (0.21) at +0.05 eV."]}, "run_times": {"this_property": ["Our DFT code, r²SCAN single point with density of states (14 atoms, 396 k-points, 2,000-point k-mesh for the density of states, spin-polarised): 2.4 min on 16 vCPUs (AMD EPYC)."]}}